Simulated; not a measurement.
{"reaction": "Ni(dmap)2 + OH → Ni(CH3N(CH3)CH2C(CH3)O)(dmap) + H2O", "what": "Abstraction in the gas: OH takes H from C.", "abbreviations": {"dmap": "1-dimethylamino-2-propoxide, C5H12NO"}, "about": "One reaction of two uncharged molecules in the gas. The first is a precursor for atomic layer or chemical vapour deposition, a fragment of one or the product of its earlier exchanges, and the other a co-reactant, etchant, by-product or radical that it may meet. Such reactions run where doses overlap, and are only analogues of those on a surface. The reaction was listed by rule, so the same pair may react faster in another way, and its molecules may never have been made. Each is taken as a monomer, though some, such as BH3 and many of Al's, dimerise. Formulas show which atoms are joined, and no multiple bonds.", "method": {"program": "PySCF 2.15.1, in Gaussian basis sets with density fitting. Elements beyond Kr have scalar-relativistic core potentials, and lighter ones no relativity.", "search": "The learned potential OrbMol-v2 searched each molecule's shapes, conformers and spins. It sought the path from random guesses with the bonds half made, and by drawing the free molecules together, and followed each saddle down on both sides. Isomers of one complex are taken to interconvert freely.", "structures": "The lowest few forms of each molecule and the lowest path's saddles were relaxed in ωB97X-D3(BJ), in def2-TZVP with def2-SVP on C and H. So were that path's intermediates, and the reactants' complex and the deepest one where the potential binds them by over 34 kJ/mol, in one whole spin. That functional also gave the harmonic vibrations (by finite differences), the dipoles, the Mayer bond orders and the Hirshfeld charges, whose free atoms are spherical, spin-restricted Hartree–Fock ones.", "energies": "Single points on those structures in def2-TZVPD, with no counterpoise correction. ωB97M-V is the main method, and each molecule has the spin that is lowest in it. Open shells are unrestricted, and so is a singlet saddle, pair's complex or molecule with a partly filled d shell, where ωB97X-D3(BJ) finds that lower. Those states were tested for stability only in that functional, from which the others start. The d⁰ molecules of Cr, Ru and Os were tested too, unless a doubt says otherwise, but are taken as open shells only where all four functionals prefer that by 8 kJ/mol or more, since exact exchange favours it. Other singlet molecules are restricted and untested. r²SCAN has no exact exchange, and usually puts barriers too low. Spin–orbit coupling is left out, but for the levels of free O, OH and halogen atoms, which are from separate first-order PBE0 runs in our DFT code.", "thermal_terms": "Ideal gases at 1 bar, of rigid rotors with unscaled harmonic vibrations, each in one conformer. The entropy of modes under about 100 cm⁻¹ is damped by Grimme's formula. All the methods share these terms.", "rates": "Transition-state theory from the free reactants over each saddle, with Eckart's tunnelling. That is in series with their meeting, as hard spheres 5 Å across, and with the products' parting, by detailed balance with such a meeting (or for a single product, with its falling apart at kT/h). They're forward rates, in the limit of high pressure, with any complex in a steady state. An error of 10 kJ/mol changes one eightfold at 300 °C. The shared entropies' error can be tenfold too, and isn't in the spread."}, "known_errors": ["Against measurements on small molecules, ωB97M-V missed three of our five marks. Its reaction enthalpies are off by 7 kJ/mol on average (8%) in 27 cases with no transition metal, which passed, and by 20 (24%) in 14 with one, which missed. Its 16 rates of abstraction are off threefold on average, which passed. Its 12 other rates are off twentyfold, and their changes between like cases by 106%, which missed. The worst are its only two of transition metals: Ti(NMe2)4 with NH3 is ten million times too slow, for no known reason, and Fe(CO)4 with H2, which changes spin, 20,000 times too fast. Its 20 activation energies are off by 7 kJ/mol (42%), which missed. In that order CCSD(T), which lacks that Ti case, is off by 6%, 16%, elevenfold, eightfold and 21%. Four more cases have no calculated rate. Nearly all the rates are of silanes and germanes, and none is of Mo, W, Ru, Rh or Ir, nor of an exchange between centres, a silylation, an addition to an oxo or a transfer of O.", "In 47 random cases with a rate, most of them small, a separate search from other random starts gave one over ten times higher in 1 (2%), by 300,000 times, and over ten times lower in 2.", "DFT refines only the potential's lowest saddle for a stage, unless that fails. "], "molecules": {"Ni(dmap)2": {"spin": "singlet", "other_spins_over_it_kJ_mol": {"triplet": {"ωB97M-V": 12.9, "PW6B95-D3(BJ)": 12.9, "PBE0-D3(BJ)": 5.3, "r²SCAN-D4": 21.1}}, "reacting_bonds": ["C–H 1.12 Å, order 0.91"], "charges_e": ["Ni +0.17", "C +0.00"], "dipole_D": 0.41, "symmetry_number": 2}, "OH": {"spin": "doublet", "dipole_D": 1.75, "symmetry_number": 1}, "Ni(CH3N(CH3)CH2C(CH3)O)(dmap)": {"spin": "doublet", "other_spins_over_it_kJ_mol": {"quartet": {"ωB97M-V": 46.0, "PW6B95-D3(BJ)": 45.8, "PBE0-D3(BJ)": 27.7, "r²SCAN-D4": 28.5}}, "charges_e": ["Ni -0.02"], "dipole_D": 7.06, "symmetry_number": 1}, "H2O": {"spin": "singlet", "reacting_bonds": ["O–H 0.96 Å, order 1.00"], "dipole_D": 2.05, "symmetry_number": 2}}, "reaction_enthalpy_at_298_K_kJ_mol": {"ωB97M-V": -152.1, "PW6B95-D3(BJ)": -157.7, "PBE0-D3(BJ)": -147.4, "r²SCAN-D4": -132.9, "range": "24.8 kJ/mol, 17% of their mean size", "signs": "agree"}, "of_which_zero_point_kJ_mol": -8.1, "reaction_entropy_at_298_K_J_mol_K": 51.7, "ωB97M-V_reaction_free_energy_at_1_bar_kJ_mol": {"100 °C": -170.7, "200 °C": -175.0, "300 °C": -179.1, "400 °C": -183.1}, "paths": [{"whole_spin": "doublet", "tries": 88, "path": "The lowest found. A lower one may exist.", "stages": [{"no_barrier": "On the potential the free reactants can fall together into the products' complex with no barrier. ωB97X-D3(BJ) single points at 19 places on that approach, from +5 to -157 kJ/mol over those molecules in their lowest spins, show none over 4 kJ/mol, though one between two of them wouldn't show, and that functional and basis tend to bind more than ωB97M-V does."}], "lowest_complexes_found": [{"what": "the products' complex", "enthalpy_over_the_free_reactants_at_298_K_kJ_mol": {"ωB97M-V": -209.3, "PW6B95-D3(BJ)": -210.6, "PBE0-D3(BJ)": -202.9, "r²SCAN-D4": -178.7, "range": "31.9 kJ/mol, 16% of their mean size", "signs": "agree"}, "entropy_at_298_K_J_mol_K": -92.4, "parting": ["C–H 3.91 Å, order 0.00"], "forming": ["O–H 1.02 Å, order 0.88"], "charge_on_the_first_reactants_atoms_e": 0.22, "spin_on_them": 1.0}, {"what": "the reactants' complex", "enthalpy_over_the_free_reactants_at_298_K_kJ_mol": {"ωB97M-V": -130.4, "PW6B95-D3(BJ)": -135.0, "PBE0-D3(BJ)": -135.1, "r²SCAN-D4": -181.6, "range": "51.2 kJ/mol, 35% of their mean size", "signs": "agree"}, "entropy_at_298_K_J_mol_K": -147.7, "parting": ["C–H 1.11 Å, order 0.90"], "forming": ["O–H 2.54 Å, order 0.00"], "other_bonds_between_the_two": ["Ni–O 1.90 Å, order 0.83"], "charge_on_the_first_reactants_atoms_e": 0.29, "spin_on_them": 0.8}]}], "rates": {"no_saddle": "The methods enter only by the reaction's free energy, so their agreement says nothing of the rate's error.", "°C": [100, 200, 300, 400], "log10_rate_constant_cm3_per_molecule_and_s": {"hard spheres": [-9.3, -9.2, -9.2, -9.1]}, "ωB97M-V_log10_chance_per_collision": [0.0, 0.0, 0.0, 0.0], "ωB97M-V_limited_at_300_°C_by": "the reactants' meeting, so this is only a ceiling, and the need to line up can make the real rate far lower"}, "run_times": ["search over shapes, conformers and spins, with the learned potential OrbMol-v2, 2 runs (38 to 39 atoms): 148 to 266 s each on 16 vCPUs (AMD EPYC, Intel Xeon).", "ωB97X-D3(BJ) relaxations and vibrations, and single points in four functionals, in PySCF (39 atoms): 8,293 s on 32 vCPUs (AMD EPYC).", "search over shapes, conformers and spins, with the learned potential OrbMol-v2, 2 runs (2 to 3 atoms): 9 to 13 s each on 4 vCPUs (Intel Xeon).", "ωB97X-D3(BJ) relaxations and vibrations, and single points in four functionals, in PySCF, 2 runs (2 to 3 atoms): 7 to 18 s each on 4 vCPUs (AMD EPYC).", "ωB97X-D3(BJ) relaxations and vibrations, and single points in four functionals, in PySCF (38 atoms): 22,411 s on 16 vCPUs (AMD EPYC).", "search for a reaction's path, with the learned potential OrbMol-v2 (41 atoms): 2,062 s on 16 vCPUs (AMD EPYC).", "ωB97X-D3(BJ) single points along a path, in PySCF (41 atoms): 9,135 s on 32 vCPUs (AMD EPYC).", "ωB97X-D3(BJ) relaxation of a complex, its vibrations, and single points in four functionals, in PySCF, 2 runs (41 atoms): 12,288 to 13,081 s each on 32 vCPUs (AMD EPYC)."]}